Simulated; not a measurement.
{"material": "I4₁/amd CaCrO₄(110) on Pnma SrCaSi(100)", "family": "junctions of semiconductors and insulators", "design": {"substrate": "SrCaSi", "film": "CaCrO4", "fit": 1}, "method": "One abrupt interface between two stoichiometric slabs in vacuum, at 0 K, with the film strained to the substrate. Indices are on the axes of each space group's standard setting. Each crystal was relaxed beforehand in r²SCAN+rVV10 in VASP. The learned potential PET-MAD ranked its faces and endings, and with D3 chose the arrangement, and but for magnetic metals and some other magnets set the film's thinning and inner displacements and each slab's far face, which DFT holds as they are. r²SCAN+rVV10 in our DFT code (PAW, 480 eV, dipole correction) relaxed up to 6 Å on each side of the interface, and the same atoms of each slab alone, for up to three pairs of endings. The values are those of the pair with the highest work of separation less the cost of its two cuts, which is the potential's less what the bare slabs gain in DFT. Band edges are those of the unstrained bulk crystals in HSE06, plus any spin–orbit shift, lined up by the atoms' potentials in each slab's middle, and followed to the interface along any field there. The spin–orbit shifts of SrCaSi are from r²SCAN in VASP.", "check_against_measurements": {"summary": "The valence offsets were compared with published measurements on 103 pairs, whatever face was measured, and the conduction offsets on 40, many of them derived from measured gaps. They were 0.91 and 0.93 eV off (root mean square). Half of the valence offsets were within 0.38 eV, but 19 missed by over 1 eV, and the worst by 3.9 eV. Sorted afterwards, those with a face that is said to be made neutral by a partly filled plane, or with a warning of a field, did no better than predicting no change, and those with a gap of over 6 eV were about 1.2 eV off. The work and the dipole are unchecked. About a fifth of the library was added after this comparison: most of its magnets, ordered alloys and semimetals, every crystal of over 24 atoms, and those with Pr, Nd or a noble gas.", "properties": {"valence offset": {"bar": "missed, with a mean error in a change of 0.92 eV, against a bar of 0.35 and 1.76 for predicting no change", "least_change_taken_as_resolved": "0.95 eV"}, "conduction offset": {"bar": "missed, with a mean error in a change of 0.70 eV, against a bar of 0.35 and 1.42 for predicting no change", "least_change_taken_as_resolved": "0.95 eV"}}}, "known_limit": "Our DFT code often warns that a k-mesh, which is shifted off Γ, lacks the crystal's symmetry. For 107 bulk crystals with that warning, the HSE06 gaps were within 0.1 eV of VASP's. Its effect on the slabs is untested.", "warnings": ["Nothing tests how far the two crystals would react in time, or whether this interface could be grown. Other faces, endings or oxygen contents can give very different values."], "caution": "Some of these results are doubtful; see the notes after them.", "substrate": {"formula": "SrCaSi", "space_group": "Pnma", "lattice_lengths_A": [8.066, 4.911, 9.105], "face": "(100)", "cells_in_the_ending": 1, "outer_planes_before_relaxing": "Sr, Ca at 1.0 Å, Si₂ at 1.8 Å, Ca at 2.7 Å", "on_the_relaxed_bare_face": "each element's outermost atom lies at a depth of 0.0 Å for Sr, 0.6 Å for Ca and 1.2 Å for Si", "hse06_gap_eV": 0.83, "r2scan_rvv10_gap_without_spin_orbit_coupling_eV": 0.67, "spin_orbit_coupling_included": true, "bare_ionisation_energy_eV": 2.44, "bare_electron_affinity_eV": 1.61}, "film": {"formula": "CaCrO4", "space_group": "I4_1/amd", "lattice_lengths_A": [7.217, 7.217, 6.256], "face": "(110)", "cells_in_the_ending": 1, "outer_planes_before_relaxing": "O₂, CaCr at 0.9 Å, O₂ at 1.9 Å, O₂ at 2.6 Å", "on_the_relaxed_bare_face": "each element's outermost atom lies at a depth of 0.0 Å for O, 0.9 Å for Cr and 1.1 Å for Ca", "note": "The lattice lengths are the unstrained crystal's, and the bare levels the strained film's.", "hse06_gap_eV": 3.56, "r2scan_rvv10_gap_without_spin_orbit_coupling_eV": 2.47, "spin_orbit_coupling_included": false, "bare_ionisation_energy_eV": 8.63, "bare_electron_affinity_eV": 5.07}, "fit": "3 cells of CaCrO₄(110) on 2 of SrCaSi(100), with [1-10] along [010], in 89.4 Å² and 216 atoms; the film is strained by −3.0% and −3.8% in the plane and +4.4% along its normal", "values": {"valence_offset_eV": -2.74, "conduction_offset_eV": -0.01, "work_of_separation_J_per_m2": 2.03, "shortest_distance_across_A": 2.17, "interface_dipole_eV": 3.45, "alignment": "between types I and II, as the two conduction edges are nearly level"}, "standard_errors": {}, "definitions": {"valence_offset_eV": "The film's valence edge less the substrate's.", "conduction_offset_eV": "The film's conduction edge less the substrate's.", "work_of_separation_J_per_m2": "The energy to part the interface into two relaxed slabs, with the film still strained.", "shortest_distance_across_A": "The shortest distance between an atom of the substrate and one of the film.", "interface_dipole_eV": "How far joining raises the film's levels against the substrate's, from where a common vacuum level puts them."}, "search": ["the learned potential PET-MAD, with D3's dispersion, relaxed 32 placings, and has a work of separation of 1.60 J/m² for this one", "SrCaSi ends, before relaxing and in one cell of its face, in Sr, Ca at 1.0 Å, Si₂ at 1.8 Å, Ca at 2.7 Å", "CaCrO₄ ends, before relaxing and in one cell of its face, in O₂, CaCr at 0.9 Å, O₂ at 1.9 Å, O₂ at 2.6 Å"], "other_endings": [], "bonding": "shortest distance across 2.17 Å (O–Ca, the film's atom first); contacts within 1.17 times their covalent radii and 0.7 Å of both atoms' shortest: O–Ca 13.4 per nm² at 2.17–2.82 Å, O–Sr 12.3 per nm² at 2.39–2.83 Å, Cr–Ca 1.1 per nm² at 2.98 Å, Cr–Sr 3.4 per nm² at 3.08–3.18 Å", "structure": {"cell_A": [[-9.822, 0.0, 0.0], [-4.911, -9.105, 0.0], [0.0, 0.0, 60.48]], "symbols": "Sr Ca Si Si Ca Sr Sr Ca Si Si Ca Sr Sr Ca Si Si Ca Sr Sr Ca Si Si Ca Sr Sr Ca Si Si Ca Sr Sr Ca Si Si Ca Sr Sr Ca Si Si Ca Sr Sr Ca Si Si Ca Sr Sr Ca Si Si Ca Sr Sr Ca Si Si Ca Sr Sr Ca Si Si Ca Sr Sr Ca Si Si Ca Sr O O Ca Cr O O O O Ca Cr O O O O Ca Cr O O O O Ca Cr O O O O Ca Cr O O O O Ca Cr O O O O Ca Cr O O O O Ca Cr O O O O Ca Cr O O O O Ca Cr O O O O Ca Cr O O O O Ca Cr O O O O Ca Cr O O O O Ca Cr O O O O Ca Cr O O O O Ca Cr O O O O Ca Cr O O O O Ca Cr O O O O Ca Cr O O O O Ca Cr O O O O Ca Cr O O O O Ca Cr O O O O Ca Cr O O O O Ca Cr O O", "substrate_atoms": 72, "positions_from_the_learned_potential_A": [[-8.59, -1.7, 7.77], [-8.6, -5.46, 8.4], [-6.14, -3.53, 9.01], [-8.6, -8.16, 9.59], [-6.14, -0.56, 10.16], [-6.14, -6.19, 11.12], [-8.59, -2.91, 11.49], [-8.59, -8.44, 12.57], [-6.14, -0.97, 13.21], [-8.59, -5.52, 13.48], [-6.14, -3.88, 14.17], [-6.14, -7.47, 15.19], [-8.59, -1.63, 15.53], [-8.59, -5.23, 16.55], [-6.14, -3.59, 17.24], [-8.59, -8.14, 17.51], [-6.14, -0.67, 18.2], [-6.14, -6.19, 19.22], [-8.59, -2.92, 19.57], [-8.59, -8.43, 20.59], [-6.14, -0.97, 21.28], [-8.59, -5.52, 21.55], [-6.14, -3.88, 22.24], [-6.14, -7.47, 23.26], [-8.59, -1.63, 23.6], [-8.59, -5.23, 24.62], [-6.14, -3.59, 25.31], [-8.59, -8.14, 25.58], [-6.14, -0.63, 26.53], [-6.55, -6.37, 27.12], [-8.15, -3.26, 27.95], [-3.14, -0.14, 29.51], [-6.04, -1.4, 29.31], [-8.39, -6.0, 29.55], [-6.09, -2.12, 32.32], [-5.53, -6.16, 30.83], [-3.68, -1.7, 7.77], [-3.69, -5.46, 8.4], [-11.05, -3.53, 9.01], [-13.51, -8.16, 9.59], [-1.23, -0.56, 10.16], [-11.05, -6.19, 11.12], [-3.68, -2.91, 11.49], [-13.51, -8.44, 12.57], [-1.23, -0.97, 13.21], [-3.68, -5.52, 13.48], [-11.05, -3.88, 14.17], [-11.05, -7.47, 15.19], [-3.68, -1.63, 15.53], [-3.68, -5.23, 16.55], [-11.05, -3.59, 17.24], [-13.51, -8.14, 17.51], [-1.23, -0.67, 18.2], [-11.05, -6.19, 19.22], [-3.68, -2.92, 19.57], [-13.51, -8.43, 20.59], [-1.23, -0.97, 21.28], [-3.68, -5.52, 21.55], [-11.05, -3.88, 22.24], [-11.05, -7.47, 23.26], [-3.68, -1.63, 23.6], [-3.68, -5.23, 24.62], [-11.05, -3.59, 25.31], [-13.51, -8.14, 25.58], [-1.15, -0.66, 26.31], [-10.65, -6.31, 27.37], [-3.96, -3.41, 27.76], [-8.94, -0.26, 30.09], [-11.06, -2.37, 28.6], [-13.58, -7.34, 27.72], [-10.62, -4.41, 30.53], [-10.66, -8.03, 31.49], [-5.39, -3.0, 52.71], [-2.11, -2.13, 52.71], [-11.12, -4.08, 51.61], [-1.29, -1.05, 51.82], [-7.2, -3.14, 50.89], [-10.12, -1.99, 50.89], [-7.71, -0.5, 49.95], [-9.61, -4.63, 49.95], [-8.66, -2.56, 49.07], [-13.57, -8.63, 49.04], [-9.57, -0.53, 48.12], [-7.76, -4.6, 48.12], [-10.23, -3.07, 47.33], [-7.1, -2.05, 47.33], [-1.3, -1.04, 46.41], [-6.21, -1.04, 46.4], [-2.27, -3.15, 45.46], [-5.22, -1.97, 45.46], [-7.68, -3.49, 44.69], [-9.64, -1.63, 44.69], [-13.57, -8.63, 43.73], [-8.66, -2.56, 43.75], [-9.58, -3.49, 42.78], [-7.75, -1.63, 42.77], [-5.3, -3.14, 42.05], [-2.21, -1.98, 42.04], [-11.12, -4.08, 41.08], [-1.3, -1.04, 41.07], [-7.18, -3.15, 40.13], [-10.14, -1.97, 40.13], [-7.68, -0.46, 39.36], [-9.64, -4.66, 39.36], [-8.66, -2.56, 38.41], [-13.57, -8.63, 38.43], [-9.55, -0.55, 37.51], [-7.81, -4.57, 37.44], [-10.22, -3.13, 36.83], [-7.01, -1.83, 36.05], [-1.33, -1.05, 35.91], [-5.77, -1.12, 35.19], [-2.25, -3.25, 35.01], [-4.97, -2.41, 34.36], [-7.71, -3.52, 33.17], [-9.41, -1.66, 34.41], [-13.52, -8.73, 33.65], [-9.07, -2.45, 33.01], [-10.5, -3.06, 32.3], [-8.29, -1.25, 32.04], [-10.3, -6.03, 52.71], [-7.02, -5.16, 52.71], [-6.21, -7.12, 51.61], [-6.2, -4.08, 51.82], [-12.11, -6.17, 50.89], [-5.21, -5.03, 50.89], [-2.8, -3.54, 49.95], [-4.69, -7.66, 49.95], [-3.75, -5.6, 49.07], [-3.75, -2.56, 49.04], [-4.66, -3.56, 48.12], [-12.67, -7.64, 48.12], [-5.32, -6.11, 47.33], [-12.01, -5.09, 47.33], [-6.21, -4.08, 46.41], [-11.12, -4.08, 46.4], [-7.18, -6.18, 45.46], [-10.14, -5.01, 45.46], [-12.6, -6.53, 44.69], [-4.73, -4.66, 44.69], [-3.75, -2.56, 43.73], [-3.75, -5.6, 43.75], [-4.67, -6.53, 42.78], [-2.84, -4.66, 42.77], [-10.21, -6.18, 42.05], [-7.12, -5.01, 42.04], [-6.21, -7.11, 41.08], [-6.21, -4.08, 41.07], [-12.09, -6.18, 40.13], [-5.22, -5.01, 40.13], [-2.77, -3.49, 39.36], [-4.73, -7.7, 39.36], [-3.75, -5.6, 38.41], [-3.75, -2.56, 38.43], [-4.62, -3.55, 37.44], [-12.71, -7.66, 37.42], [-5.38, -6.05, 36.72], [-11.93, -5.17, 36.84], [-6.21, -4.01, 35.85], [-11.05, -4.17, 35.92], [-6.98, -5.98, 34.65], [-10.1, -5.17, 34.99], [-12.76, -6.6, 34.25], [-3.92, -4.69, 32.15], [-2.82, -2.75, 32.96], [-12.75, -6.01, 32.68], [-13.25, -7.41, 31.64], [-11.08, -5.81, 32.2], [-5.39, -9.07, 52.71], [-11.94, -8.2, 52.71], [-6.21, -1.05, 51.61], [-11.12, -7.12, 51.82], [-2.29, -0.1, 50.89], [-10.12, -8.06, 50.89], [-7.71, -6.57, 49.95], [-4.69, -1.59, 49.95], [-8.66, -8.63, 49.07], [-8.66, -5.6, 49.04], [-9.57, -6.6, 48.12], [-2.85, -1.56, 48.12], [-5.32, -0.04, 47.33], [-7.1, -8.12, 47.33], [-11.12, -7.11, 46.41], [-6.21, -7.11, 46.4], [-7.18, -0.11, 45.46], [-5.22, -8.04, 45.46], [-2.77, -0.46, 44.69], [-9.64, -7.7, 44.69], [-8.66, -5.6, 43.73], [-8.66, -8.63, 43.75], [-4.67, -0.46, 42.78], [-7.75, -7.7, 42.77], [-0.38, -0.11, 42.05], [-12.03, -8.05, 42.04], [-6.21, -1.04, 41.08], [-11.12, -7.11, 41.07], [-2.27, -0.11, 40.13], [-10.14, -8.04, 40.13], [-7.68, -6.53, 39.36], [-4.73, -1.63, 39.36], [-8.66, -8.63, 38.41], [-8.66, -5.6, 38.43], [-9.57, -6.63, 37.52], [-2.85, -1.53, 37.53], [-4.94, -0.1, 36.18], [-7.3, -7.93, 36.57], [-11.07, -7.19, 35.89], [-6.26, -7.02, 35.73], [-6.34, -0.16, 33.83], [-5.3, -8.11, 35.0], [-2.17, -0.73, 33.77], [-8.75, -7.69, 32.96], [-8.77, -5.54, 33.23], [-7.68, -8.92, 32.51], [-3.87, -0.98, 31.73], [-6.49, -8.48, 31.3]], "relaxed_positions_A": [[-8.59, -1.7, 7.77], [-8.6, -5.46, 8.4], [-6.14, -3.53, 9.01], [-8.6, -8.16, 9.59], [-6.14, -0.56, 10.16], [-6.14, -6.19, 11.12], [-8.59, -2.91, 11.49], [-8.59, -8.44, 12.57], [-6.14, -0.97, 13.21], [-8.59, -5.52, 13.48], [-6.14, -3.88, 14.17], [-6.14, -7.47, 15.19], [-8.59, -1.63, 15.53], [-8.59, -5.23, 16.55], [-6.14, -3.59, 17.24], [-8.59, -8.14, 17.51], [-6.14, -0.67, 18.2], [-6.14, -6.19, 19.22], [-8.59, -2.92, 19.57], [-8.59, -8.43, 20.59], [-6.14, -0.97, 21.28], [-8.59, -5.52, 21.55], [-6.14, -3.88, 22.24], [-6.14, -7.47, 23.26], [-8.59, -1.63, 23.6], [-8.59, -5.23, 24.62], [-6.14, -3.59, 25.31], [-8.59, -8.14, 25.58], [-6.02, -0.73, 26.18], [-6.24, -6.52, 27.17], [-8.61, -3.04, 27.59], [-3.42, 0.19, 29.37], [-6.78, -0.61, 28.98], [-8.21, -5.59, 29.44], [-6.68, -2.07, 32.22], [-6.29, -6.31, 32.16], [-3.68, -1.7, 7.77], [-3.69, -5.46, 8.4], [-11.05, -3.53, 9.01], [-13.51, -8.16, 9.59], [-1.23, -0.56, 10.16], [-11.05, -6.19, 11.12], [-3.68, -2.91, 11.49], [-13.51, -8.44, 12.57], [-1.23, -0.97, 13.21], [-3.68, -5.52, 13.48], [-11.05, -3.88, 14.17], [-11.05, -7.47, 15.19], [-3.68, -1.63, 15.53], [-3.68, -5.23, 16.55], [-11.05, -3.59, 17.24], [-13.51, -8.14, 17.51], [-1.23, -0.67, 18.2], [-11.05, -6.19, 19.22], [-3.68, -2.92, 19.57], [-13.51, -8.43, 20.59], [-1.23, -0.97, 21.28], [-3.68, -5.52, 21.55], [-11.05, -3.88, 22.24], [-11.05, -7.47, 23.26], [-3.68, -1.63, 23.6], [-3.68, -5.23, 24.62], [-11.05, -3.59, 25.31], [-13.51, -8.14, 25.58], [-1.39, -0.83, 26.39], [-10.85, -6.51, 27.44], [-5.04, -3.34, 28.6], [-9.6, 0.15, 30.48], [-11.89, -3.45, 27.62], [-13.51, -8.76, 27.8], [-10.81, -4.17, 30.34], [-10.99, -8.0, 31.51], [-5.68, -2.74, 52.66], [-2.4, -1.87, 52.66], [-11.41, -3.82, 51.56], [-1.58, -0.79, 51.77], [-7.49, -2.88, 50.83], [-10.41, -1.73, 50.83], [-8.0, -0.24, 49.89], [-9.9, -4.37, 49.9], [-8.95, -2.3, 49.02], [-13.86, -8.37, 48.99], [-9.86, -0.26, 48.07], [-8.05, -4.34, 48.06], [-10.52, -2.81, 47.28], [-7.39, -1.79, 47.27], [-1.59, -0.78, 46.36], [-6.5, -0.78, 46.34], [-2.56, -2.89, 45.41], [-5.52, -1.71, 45.41], [-7.98, -3.23, 44.63], [-9.93, -1.37, 44.64], [-13.86, -8.37, 43.68], [-8.95, -2.3, 43.7], [-9.87, -3.23, 42.72], [-8.04, -1.37, 42.72], [-5.59, -2.88, 42.0], [-2.5, -1.72, 41.99], [-11.41, -3.82, 41.03], [-1.59, -0.78, 41.02], [-7.47, -2.89, 40.08], [-10.43, -1.71, 40.08], [-7.98, -0.2, 39.31], [-9.93, -4.4, 39.31], [-8.95, -2.3, 38.35], [-13.86, -8.37, 38.37], [-9.83, -0.27, 37.4], [-8.09, -4.3, 37.4], [-10.53, -2.79, 36.83], [-7.26, -1.52, 35.94], [-1.73, -0.78, 35.81], [-6.02, -0.9, 35.05], [-2.61, -2.98, 35.07], [-5.44, -2.37, 34.17], [-8.28, -3.4, 33.12], [-9.83, -1.49, 34.45], [-13.62, -8.64, 33.93], [-9.59, -2.26, 33.02], [-10.94, -2.91, 32.19], [-8.76, -1.07, 32.07], [-10.59, -5.77, 52.66], [-7.32, -4.9, 52.66], [-6.5, -6.86, 51.56], [-6.5, -3.82, 51.77], [-12.4, -5.91, 50.83], [-5.5, -4.77, 50.83], [-3.09, -3.28, 49.89], [-4.99, -7.4, 49.9], [-4.04, -5.34, 49.02], [-4.04, -2.3, 48.99], [-4.95, -3.3, 48.07], [-12.96, -7.37, 48.06], [-5.61, -5.85, 47.28], [-12.3, -4.83, 47.27], [-6.5, -3.82, 46.36], [-11.41, -3.82, 46.34], [-7.47, -5.92, 45.41], [-10.43, -4.75, 45.41], [-12.89, -6.27, 44.63], [-5.02, -4.4, 44.64], [-4.04, -2.3, 43.68], [-4.04, -5.34, 43.7], [-4.96, -6.27, 42.72], [-3.13, -4.4, 42.72], [-10.5, -5.92, 42.0], [-7.41, -4.75, 41.99], [-6.5, -6.85, 41.03], [-6.5, -3.82, 41.02], [-12.39, -5.92, 40.08], [-5.52, -4.75, 40.08], [-3.06, -3.23, 39.31], [-5.02, -7.44, 39.31], [-4.04, -5.34, 38.35], [-4.04, -2.3, 38.37], [-4.93, -3.3, 37.4], [-12.97, -7.38, 37.4], [-5.51, -5.82, 36.37], [-12.2, -4.9, 36.92], [-6.54, -3.77, 35.75], [-11.38, -3.87, 35.96], [-7.37, -5.64, 34.48], [-10.43, -4.88, 35.03], [-12.73, -6.48, 34.16], [-4.3, -4.65, 32.2], [-3.45, -2.71, 33.07], [-12.99, -5.91, 32.6], [-13.73, -7.36, 31.85], [-11.39, -5.67, 31.87], [-5.68, -8.81, 52.66], [-12.23, -7.94, 52.66], [-6.5, -0.79, 51.56], [-11.41, -6.86, 51.77], [-2.58, 0.16, 50.83], [-10.41, -7.8, 50.83], [-8.0, -6.31, 49.89], [-4.99, -1.33, 49.9], [-8.95, -8.37, 49.02], [-8.95, -5.34, 48.99], [-9.86, -6.34, 48.07], [-3.14, -1.3, 48.06], [-5.61, 0.22, 47.28], [-7.39, -7.86, 47.27], [-11.41, -6.85, 46.36], [-6.5, -6.85, 46.34], [-7.47, 0.15, 45.41], [-5.52, -7.78, 45.41], [-3.06, -0.2, 44.63], [-9.93, -7.44, 44.64], [-8.95, -5.34, 43.68], [-8.95, -8.37, 43.7], [-4.96, -0.2, 42.72], [-8.04, -7.44, 42.72], [-0.68, 0.15, 42.0], [-12.32, -7.79, 41.99], [-6.5, -0.78, 41.03], [-11.41, -6.85, 41.02], [-2.56, 0.15, 40.08], [-10.43, -7.78, 40.08], [-7.98, -6.27, 39.31], [-5.02, -1.37, 39.31], [-8.95, -8.37, 38.35], [-8.95, -5.34, 38.37], [-9.82, -6.42, 37.49], [-3.17, -1.24, 37.48], [-5.15, 0.23, 35.87], [-7.46, -7.73, 36.45], [-11.33, -6.86, 35.96], [-6.55, -6.75, 35.5], [-6.57, -0.13, 33.53], [-5.77, -7.73, 34.36], [-2.7, -0.66, 33.67], [-8.81, -7.41, 32.55], [-9.35, -5.34, 33.21], [-8.08, -8.93, 32.33], [-4.28, -0.86, 31.39], [-6.82, -8.63, 31.11]], "largest_force_eV_per_A": 0.061}, "notes_on_the_results": {"warnings": ["The slab of CaCrO₄ carries a field, by which its levels are put 0.16 eV lower at the interface than in its middle. The values are less sure for that.", "The joined cell has next to no gap in r²SCAN, so the offsets depend on how the states there are filled.", "The joined cell has rearranged, moving an atom of Si in SrCaSi by 3.7 Å and an atom of O in CaCrO₄ by 2.0 Å, and another search could end elsewhere.", "The crystals have begun to react or mix, and the values include that. These atoms have lost at least half of their shortest bonds to their own crystal, and are bonded to the other: 2 Ca of SrCaSi (from Si to O) and 1 Sr of SrCaSi (from Si to O)."]}, "run_times": ["structure search with the learned potential PET-MAD and D3 (216 atoms): 738 s on 16 vCPUs (AMD EPYC).", "r²SCAN+rVV10 potentials and edges of a bulk crystal in our DFT code, 2 runs (12 atoms): 6 s each on 16 vCPUs (AMD EPYC, Intel Xeon).", "HSE06 band edges of a bulk crystal in our DFT code, 2 runs (12 atoms): 9 to 11 s each on 16 vCPUs (AMD EPYC, Intel Xeon).", "r²SCAN+rVV10 relaxation of a slab in our DFT code, 4 runs (72 to 216 atoms): 37 to 3,620 s each on 16 vCPUs (AMD EPYC, Intel Xeon).", "r²SCAN+rVV10 single point of a slab in our DFT code (216 atoms): 600 s on 60 vCPUs (Intel Xeon).", "r²SCAN+rVV10 single point of a slab in our DFT code, 2 runs (72 to 144 atoms): 57 to 379 s each on 16 vCPUs (AMD EPYC, Intel Xeon).", "HSE06 band edges of SrCaSi, at listed points and over the zone, in our DFT code (12 atoms): 18 s on 16 vCPUs (AMD EPYC).", "HSE06 band edges of CaCrO₄, at listed points and over the zone, in our DFT code (12 atoms): 13 s on 16 vCPUs (AMD EPYC)."]}